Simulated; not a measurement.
{"film": "amorphous In–Zn oxide (In:Zn = 5:1)", "defect": "an added O₂ molecule", "series": "O₂ molecules in amorphous In–Zn oxide (In:Zn = 5:1), from site to site", "method": "Plane-wave PAW DFT in our DFT code, at the one k-point (¼, ¼, ¼) and at the film's own fixed lattice. r²SCAN found the structures, with the middle of a smooth cutoff at 330 eV in the searches and then at 540 eV. HSE06, DD-PBE0 and HISS are single points at those structures, at 510 eV. DD-PBE0 has 1/ε∞ = 0.244 of exact exchange, by the film's calculated ε∞, and HISS is a double range-separated hybrid. An even number of electrons was relaxed without spin, and then tested for a lower magnetic state in r²SCAN, but not in the hybrids. \"HSE06, relaxed\" is no single point, but has each structure converged again in HSE06. At each charge DFT relaxed starting structures about the site. Where a first round of those gave a form of the wanted sort, with an even number of electrons, a learned potential proposed more. The lowest form of that sort was taken, which needn't be the lowest in the cell. Where hops were searched, it then settled, step by step, into any lower minimum that it reaches with its charge kept, either over less than 0.2 eV or, if that minimum is no hop away, by a way no higher than its lowest hop. The film wasn't annealed about it. The two added O stay bonded: as a molecule at 0, a superoxide at −1 and a peroxide at −2. Unlike other even forms, the molecule was relaxed with spin, as a triplet, and has to keep at least 1.4 of its spin of 2 on its own atoms. Two separate added O may lie lower, and so may the charge −4, as two oxide ions. The first starts lay within about 3.5 Å of the chosen O, and were followed wherever they relaxed to. No dispersion correction was added, which would lower a molecule's energy in the film. Its turning and rattling are treated as harmonic vibrations, which is crude in a wide void. A hop moves the defect by over 1.5 Å, or changes which anions are bonded to each other. It keeps its charge all the way, and in r²SCAN has a barrier back of at least 0.15 eV. Ways on which the charge leaves for a band weren't aimed at, and don't count. A hop may only cross the void that it's in, and leaving that can take several times as much, so the lowest doesn't show how mobile it is. It starts beside its cell's widest void, so the barriers to leaving that are probably higher than those between narrower places. Only the triplet's moves to other voids were aimed at, and at most sites only to those in which the molecule has at least 1.6 of its spin. That shuts out narrow voids, and any where it shares its spin with the film's O. A way counts if it keeps 1.4 at every minimum, though it may have less at a saddle. Splitting, or bonding to the film's O as a singlet, may be easier. A hop's barrier is r²SCAN's highest saddle over the start, with no zero-point energy or correction for images. Where it has several, those within 0.1 eV of that one were tested too, and some lower ones, as where its prefactor is large. Its rate adds the waiting time over any of them that lengthens the wait by a quarter or more in some method. An untested one may still be the slowest. A rate is along that one way, and counts no time in any minimum but the start. A hop's end may fall further. A single hop may be undone, so these aren't the activation energies of diffusion. Climbing-image nudged elastic bands (NEBs) ran towards the likeliest neighbouring minima. A saddle was sought at each hump, and any that converged was relaxed down both sides, until saddles, or NEBs with no hump, joined the two ends, or a few rounds had run. The lowest hops found are given, with each sort of end in turn. Rates are from harmonic transition-state theory with quantum modes and no thermal expansion, times Skodje and Truhlar's tunnelling factor for a parabolic barrier. A prefactor is one saddle's rate divided by exp(−barrier/kT), so it includes the zero-point energy, which the barrier leaves out. Every method's rate has r²SCAN's prefactor, in which any other mode within 15 cm⁻¹ of zero counts as 15. The modes are the whole cell's, at the lower cutoff. Structures and charges are r²SCAN's. A way that was still unjoined after a few rounds of NEBs was dropped, unless those put it under every joined hop, in which case more were run. In, Ga and Zn count as bonded to O, F or N within 2.65, 2.35 and 2.5 Å, and to Cl within 0.35 more. Two anions are bonded within 2.1 Å, or 2.3 with Cl. A metal's count of O leaves out an added O₂. Its bond to O is broken or made if it passes that length by 0.15 Å on both sides.", "film's_making": "The film is modelled by 7 cubic, periodic and stoichiometric cells of 174 atoms, with no surface and no hydrogen of their own. A learned potential cooled each from a melt, at 30 K/ps from 1,900 to 700 K, at no pressure. Most compositions were cooled more slowly, but those like this one then tend to crystallise. 1 more of this film's cells was dropped for beginning to crystallise. r²SCAN relaxed the cells to zero pressure, though a cube keeps a shear stress of about 1 GPa, and aged them: it put a vacancy (neutral, and +2) or a proton at each O, or a hydride beside each metal atom, relaxed, undid that and relaxed again, and kept any form that was over 0.04 eV lower with no O–O or metal–metal bond. A wider search can still find lower ones. A sputtered or ALD film isn't made so, and its structure may differ.", "known_errors": "At 14 sites of seven such defects in two compositions, r²SCAN's search was repeated with about twice the starts and paths. Two, of F and Cl in an O's place, found lower starts and hadn't ended. Of the others' 14 lowest barriers, eight stayed within 0.05 eV, and six fell, by 3 to 23%, so a lower hop is often missed. Converged again in cells four times as large, in r²SCAN at the lower cutoff, 13 barriers moved by 0.06 eV (root mean square; 4% of their mean), and one of them by about 20%. Another, which moves 26 atoms, didn't converge there. At the same structures, 94 r²SCAN barriers, none of them O₂'s, differed in VASP by 0.05 eV (root mean square; 4% of their mean), and the oxide ion's by 9%. Against the RPA at the same structures, 131 barriers of F, Cl, N₂ and the oxide ion differed by 8% in r²SCAN, 4% in HSE06, 5% in DD-PBE0 and 14% in HISS (root mean squares, over their mean of 1.3 eV). These defects' prefactors weren't tested, and nor was the harmonic approximation.", "lab_check": "We know of no measured barrier or rate that is surely this defect's, so these values are unchecked.", "cell": {"atoms": "In60 Zn12 O102", "side_Å": 13.31, "film's_density_g/cm³": 6.63}, "site": "cell 2, site 143, an O that was chosen beside its cell's widest void", "charges": [{"charge": "0", "start": {"it_is": "a triplet O₂ molecule", "bonds": ["O–O at 1.210 Å"], "its_anions": [{"atom": "O", "its_metals_(and_how_many_O_each_has)": "none", "Bader_charge_e": -0.05, "spin": 0.93}, {"atom": "O", "its_metals_(and_how_many_O_each_has)": "none", "Bader_charge_e": -0.08, "spin": 0.89}]}, "other_charges'_lowest_forms,_with_electrons_at_the_conduction_edge": {"−1": {"away_Å": 0.7, "over_this_start,_with_that_move_but_no_barrier_eV": {"r²SCAN": 0.19, "HSE06": -0.03, "DD-PBE0": -0.31, "HISS": -0.56, "HSE06, relaxed": -0.04}}, "−2": {"away_Å": 3.3, "over_this_start,_with_that_move_but_no_barrier_eV": {"r²SCAN": 0.39, "HSE06": 0.13, "DD-PBE0": -0.44, "HISS": -0.87, "HSE06, relaxed": 0.06}}}, "search": "12 relaxations at neighbouring places, 6 NEBs and 5 saddles, some of which may be the same", "hops": [{"hop": "O₂ moves to another place", "its_move_Å": 3.72, "saddles_on_the_way": 2, "film's_change": {"furthest_move": "O by 4.03 Å", "move_over_0.5_Å": "4 O and 2 Zn", "bonds_broken": "1 In–O and 3 Zn–O", "bonds_made": "3 In–O and 1 Zn–O"}, "saddle": {"its_unstable_mode_moves_most": "O", "bonds": ["O–O at 1.227 Å"], "its_anions": [{"atom": "O", "its_metals_(and_how_many_O_each_has)": "Zn at 2.24 Å (4 O)", "Bader_charge_e": -0.12, "spin": 0.83}, {"atom": "O", "its_metals_(and_how_many_O_each_has)": "none", "Bader_charge_e": -0.08, "spin": 0.89}], "moving_O's_metals": "Zn at 2.24 Å (4 O)", "atoms_within_3.5_Å_of_the_moving_O_xyz": "O 0.00 0.00 0.00; O -0.50 -1.10 0.18; Zn -1.12 1.16 1.56; O -1.07 2.27 -0.12; O -0.10 -1.08 -2.28; O 2.22 -1.42 0.41; O -0.44 -0.24 2.66; In 1.91 -1.16 -1.59; In 1.22 -1.40 2.29; Zn -3.06 -0.96 -0.68; O 1.94 0.89 -2.56; Zn -2.31 2.10 -1.57", "imaginary_wavenumber_cm⁻¹": 114}, "end": {"it_is": "a triplet O₂ molecule", "bonds": ["O–O at 1.231 Å"], "its_anions": [{"atom": "O", "its_metals_(and_how_many_O_each_has)": "Zn at 2.33 Å (4 O), Zn at 2.43 Å (3 O)", "Bader_charge_e": -0.12, "spin": 0.83}, {"atom": "O", "its_metals_(and_how_many_O_each_has)": "In at 2.48 Å (5 O)", "Bader_charge_e": -0.16, "spin": 0.78}]}, "end_over_the_start_eV": {"r²SCAN": 0.88, "HSE06": 1.14, "DD-PBE0": 1.13, "HISS": 1.16, "HSE06, relaxed": 1.08}, "barrier_eV": {"r²SCAN": 1.38, "HSE06": 1.51, "DD-PBE0": 1.5, "HISS": 1.48, "HSE06, relaxed": 1.49}, "barrier's_range_across_methods": {"eV": 0.13, "percent_of_their_mean": 9}, "zero-point_change_eV": 0.07, "rates": {"100 °C": {"prefactor_THz": 0.055, "log10_of_the_rate_per_second": {"r²SCAN": -7.9, "HSE06": -9.6, "DD-PBE0": -9.5, "HISS": -9.2, "HSE06, relaxed": -9.4}, "range_in_decades": 1.7}, "250 °C": {"prefactor_THz": 0.067, "log10_of_the_rate_per_second": {"r²SCAN": -2.5, "HSE06": -3.7, "DD-PBE0": -3.6, "HISS": -3.4, "HSE06, relaxed": -3.6}, "range_in_decades": 1.2}, "400 °C": {"prefactor_THz": 0.073, "log10_of_the_rate_per_second": {"r²SCAN": 0.5, "HSE06": -0.4, "DD-PBE0": -0.4, "HISS": -0.2, "HSE06, relaxed": -0.3}, "range_in_decades": 1.0}}}], "notes": ["r²SCAN's search found a way at about 1.02 eV on which its charge or spin doesn't stay in place, and which isn't counted.", "In r²SCAN, HSE06, DD-PBE0, HISS and relaxed HSE06, another charge's lowest form lies under the top of every hop that was found, so it may sooner change its charge in a film that has free electrons. Doing so in place may take more."]}], "note_on_the_runs": "A run of rough relaxations has up to four, with the time of all and the steps of the longest.", "run_times": ["rough r²SCAN relaxations of a search, in our DFT code, 3 runs (176 atoms): 960 to 1,622 s each on 8 vCPUs (AMD EPYC 9755).", "rough r²SCAN bands, with their saddles and descents, in our DFT code, 6 runs (176 atoms): 628 to 8,692 s each on 8 vCPUs (AMD EPYC, AMD EPYC 9755, Intel Xeon).", "r²SCAN saddle search and single point, in our DFT code (176 atoms): 2,042 s on 16 vCPUs (Intel Xeon Platinum 8488C).", "single points in HSE06, DD-PBE0, HISS, with the search for lower states, in our DFT code, 2 runs (176 atoms): 185 to 352 s each on one H100.", "HSE06 saddle search and single point, in our DFT code (176 atoms): 135 s on one H100.", "r²SCAN relaxation and single point, in our DFT code (176 atoms): 782 s on 16 vCPUs (Intel Xeon).", "HSE06 relaxation and single point, in our DFT code (176 atoms): 97 s on one H100.", "the whole cell's rough r²SCAN force constants, by finite differences, in our DFT code, 2 runs (176 atoms): 365 to 395 s each on one H100."]}